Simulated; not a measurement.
{"formula": "Zr5RhSb3", "space_group": "P6_3/mcm", "property": "orbital make-up of the electronic states", "method": {"name": "r²SCAN, with Löwdin's projections of the states", "program": "our DFT code", "known_error": "In our tests on 61 crystals, our DFT code and VASP agreed within 0.05 eV on a centre and 1 point on a share nine times in ten, but another choice of orbitals often changes a share by 10 to 60% of itself, and typically moves a centre by 0.1 eV, or by 0.3 for an early metal's d and 0.7 for a metal's p."}, "notes": ["Our DFT code projects the states on free atoms' orbitals, made orthogonal by Löwdin's method, and our own script averages over energy, so counts and shares are approximate.", "A shell's centre is the mean energy of the middle 80% of its filled states, over all its element's atoms, and its marks are the means around their 10% and 90% points. Its count includes its share of the bonds, so a formally empty shell has one too.", "Energies are from the Fermi level, and states are counted down to −12 eV, or −17 for Zr 4d, Sb 5s and Sb 5p. A shell may have gaps between its marks, so its centre is a mean and needn't be a level. Weight in a distant band can pull a mark far out, and the centre too.", "Densities of states are of both spins, and are converged to about 5%, except beside narrow peaks and in dips. Those at the Fermi level are averaged over about 0.1 eV, so beside a steep edge they take in its tail.", "The rest of the states lies in shells that aren't named, such as most elements' outer s, or in no orbital, as between the atoms. Most metals' empty p shells aren't projected on, so their neighbours' counts and shares take in part of that weight.", "These states are calculated without spin–orbit coupling, which would split Sb 5p."], "values": {"filled_shells": {"Zr 4d": {"electrons_per_atom": 3.2, "centre_eV": -2.16, "lower_mark_eV": -5.6, "upper_mark_eV": -0.3}, "Rh 4d": {"electrons_per_atom": 8.3, "centre_eV": -2.82, "lower_mark_eV": -4.2, "upper_mark_eV": -1.1}, "Sb 5s": {"electrons_per_atom": 1.5, "centre_eV": -10.29, "lower_mark_eV": -11.1, "upper_mark_eV": -7.6}, "Sb 5p": {"electrons_per_atom": 3.6, "centre_eV": -3.71, "lower_mark_eV": -5.4, "upper_mark_eV": -1.6}}, "states_at_the_fermi_level_per_eV_per_atom": 0.87, "mean_states_per_eV_per_atom_in_ranges_from_the_fermi_level": {"−1.5 to 0 eV": 0.71, "−0.3 to 0 eV": 0.85, "0 to 0.3 eV": 0.63, "0 to 1.5 eV": 0.6}, "shares_at_the_fermi_level_percent": {"Zr 4d": 79, "Rh 4d": 7, "Sb 5p": 5, "Sb 5s": 1, "the rest": 9}, "states_at_the_fermi_level_per_eV_per_atom_of_its_element": {"Zr 4d": 1.24, "Rh 4d": 0.51, "Sb 5s": 0.026, "Sb 5p": 0.13}}, "structure": {"cell": {"a": 8.686, "c": 5.833}, "sites": [["Zr", "4d", "1/3", "2/3", 0], ["Zr", "6g", 0.2611, 0, 0.25], ["Rh", "2b", 0, 0, 0], ["Sb", "6g", 0.6107, 0, 0.25]], "relaxed_in": "r²SCAN", "starting_structure": "a guess, made by putting other elements into another crystal's structure, and relaxing or resizing it with learned potentials"}, "ground_state": {"method": "r²SCAN", "program": "our DFT code", "energy_above_hull_meV_per_atom": 47, "magnetic_order": "none"}, "notes_on_the_results": {"notes": ["Within 1.5 eV of the Fermi level the density of states, per eV and atom and averaged over about 0.1 eV, is highest (0.95) at +1.30 eV. Within 1.5 eV of the Fermi level it is lowest (0.29) at +0.35 eV."]}, "run_times": {"this_property": ["Our DFT code, r²SCAN single point with density of states (18 atoms, 150 k-points, 891-point k-mesh for the density of states): 55 s on 16 vCPUs (Intel Xeon)."]}}